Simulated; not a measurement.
{"series": "Paramagnetic pairs with an interstitial H in zircon, ZrSiO₄, at the charge +1", "what_changes": "its partner (a small v is a vacancy)", "about": "These values are gathered from the members' own records, and the series may have further members that aren't given here. A pair of members is compared in the methods that have both. The methods disagree on it if two put it in opposite orders, each by more than any stated margin, and it's otherwise too close to tell if one is within that margin. Signs are counted likewise. A percentage is null where the mean size is within the margin. Agreement between methods doesn't show that they're right.", "quantities": [{"quantity": "the principal hyperfine coupling of ¹⁷O, for the shell and along the axis where it's largest in HSE06, in MHz", "methods_and_checks": ["These are calculated by DFT in VASP, in HSE06, a dielectric-dependent PBE0, r²SCAN and PBEsol, all at HSE06's static structure, with no spin–orbit coupling. Even in the hybrids, a small isotropic part can be off by tens of per cent or more for that reason, as each record's tests on radicals show. Each cell has one k-point. For the same spin density a coupling goes as 1/S. Against measured couplings, HSE06's median error in size was 7% for nuclei other than transition-metal guests' own, which passed our check, and 39% for those, which missed it: d³ and d⁵ ions were too small, and the d⁷ and d⁸ ions of Co, Ni and Cu too large."], "members": [{"member": "Al_Si, S = 1/2", "note": "a small coupling of Zr is rough", "HSE06": -299.0, "DD-PBE0": -302.0, "r²SCAN": -291.0, "PBEsol": -155.0}, {"member": "F_O, S = 1/2", "note": "a small coupling of Zr is rough; the PAW file's error in its metal's a is large; never the lowest charge", "HSE06": 9.84, "DD-PBE0": 9.62, "r²SCAN": 4.39, "PBEsol": 8.24}, {"member": "H_i, S = 1/2", "note": "a small coupling of Zr is rough; the PAW file's error in its metal's a is large; never the lowest charge", "HSE06": 8.06, "DD-PBE0": 7.85, "r²SCAN": 2.97, "PBEsol": 7.05}, {"member": "La_Zr, S = 1/2", "note": "a small coupling of Zr is rough; never the lowest charge", "HSE06": -221.0, "DD-PBE0": -224.0, "r²SCAN": -192.0, "PBEsol": -123.0}], "agreement": {"margin": 1.0, "all methods": {"on_each_member's_sign": {"agree": 4, "disagree": 0}, "on_each_pair's_order": {"agree": 6, "disagree": 0}}, "DD-PBE0 against HSE06": {"on_each_member's_sign": {"agree": 4, "disagree": 0}, "on_each_pair's_order": {"agree": 6, "disagree": 0}, "mean_difference": -1.61, "mean_absolute_difference_as_percent_of_the_mean_size": 1.2, "mean_absolute_difference_in_changes_between_members_as_percent_of_their_mean_size": 1.0}, "r²SCAN against HSE06": {"on_each_member's_sign": {"agree": 4, "disagree": 0}, "on_each_pair's_order": {"agree": 6, "disagree": 0}, "mean_difference": 6.62, "mean_absolute_difference_as_percent_of_the_mean_size": 8.8, "mean_absolute_difference_in_changes_between_members_as_percent_of_their_mean_size": 10.1}, "PBEsol against HSE06": {"on_each_member's_sign": {"agree": 4, "disagree": 0}, "on_each_pair's_order": {"agree": 6, "disagree": 0}, "mean_difference": 59.8, "mean_absolute_difference_as_percent_of_the_mean_size": 45.5, "mean_absolute_difference_in_changes_between_members_as_percent_of_their_mean_size": 46.4}}}, {"quantity": "the principal hyperfine coupling of ²⁹Si, for the shell and along the axis where it's largest in HSE06, in MHz", "methods_and_checks": ["These are calculated by DFT in VASP, in HSE06, a dielectric-dependent PBE0, r²SCAN and PBEsol, all at HSE06's static structure, with no spin–orbit coupling. Even in the hybrids, a small isotropic part can be off by tens of per cent or more for that reason, as each record's tests on radicals show. Each cell has one k-point. For the same spin density a coupling goes as 1/S. Against measured couplings, HSE06's median error in size was 7% for nuclei other than transition-metal guests' own, which passed our check, and 39% for those, which missed it: d³ and d⁵ ions were too small, and the d⁷ and d⁸ ions of Co, Ni and Cu too large."], "members": [{"member": "Al_Si, S = 1/2", "note": "a small coupling of Zr is rough", "HSE06": 2.73, "DD-PBE0": 2.64, "r²SCAN": 3.77, "PBEsol": 3.56}, {"member": "F_O, S = 1/2", "note": "a small coupling of Zr is rough; the PAW file's error in its metal's a is large; never the lowest charge", "HSE06": -2.21, "DD-PBE0": -2.18, "r²SCAN": -3.44, "PBEsol": -3.11}, {"member": "H_i, S = 1/2", "note": "a small coupling of Zr is rough; the PAW file's error in its metal's a is large; never the lowest charge", "HSE06": -8.68, "DD-PBE0": -8.55, "r²SCAN": -8.85, "PBEsol": -8.31}, {"member": "La_Zr, S = 1/2", "note": "a small coupling of Zr is rough; never the lowest charge", "HSE06": 19.9, "DD-PBE0": 20.0, "r²SCAN": 18.4, "PBEsol": 13.0}], "agreement": {"margin": 1.0, "all methods": {"on_each_member's_sign": {"agree": 4, "disagree": 0}, "on_each_pair's_order": {"agree": 6, "disagree": 0}}, "DD-PBE0 against HSE06": {"on_each_member's_sign": {"agree": 4, "disagree": 0}, "on_each_pair's_order": {"agree": 6, "disagree": 0}, "mean_difference": 0.0425, "mean_absolute_difference_as_percent_of_the_mean_size": 1.0, "mean_absolute_difference_in_changes_between_members_as_percent_of_their_mean_size": 0.8}, "r²SCAN against HSE06": {"on_each_member's_sign": {"agree": 4, "disagree": 0}, "on_each_pair's_order": {"agree": 6, "disagree": 0}, "mean_difference": -0.465, "mean_absolute_difference_as_percent_of_the_mean_size": 11.8, "mean_absolute_difference_in_changes_between_members_as_percent_of_their_mean_size": 9.6}, "PBEsol against HSE06": {"on_each_member's_sign": {"agree": 4, "disagree": 0}, "on_each_pair's_order": {"agree": 6, "disagree": 0}, "mean_difference": -1.65, "mean_absolute_difference_as_percent_of_the_mean_size": 26.8, "mean_absolute_difference_in_changes_between_members_as_percent_of_their_mean_size": 27.0}}}, {"quantity": "the principal hyperfine coupling of ⁹¹Zr, for the shell and along the axis where it's largest in HSE06, in MHz", "methods_and_checks": ["These are calculated by DFT in VASP, in HSE06, a dielectric-dependent PBE0, r²SCAN and PBEsol, all at HSE06's static structure, with no spin–orbit coupling. Even in the hybrids, a small isotropic part can be off by tens of per cent or more for that reason, as each record's tests on radicals show. Each cell has one k-point. For the same spin density a coupling goes as 1/S. Against measured couplings, HSE06's median error in size was 7% for nuclei other than transition-metal guests' own, which passed our check, and 39% for those, which missed it: d³ and d⁵ ions were too small, and the d⁷ and d⁸ ions of Co, Ni and Cu too large."], "members": [{"member": "Al_Si, S = 1/2", "note": "a small coupling of Zr is rough", "HSE06": 9.18, "DD-PBE0": 9.33, "r²SCAN": 7.88, "PBEsol": 5.83}, {"member": "F_O, S = 1/2", "note": "a small coupling of Zr is rough; the PAW file's error in its metal's a is large; never the lowest charge", "HSE06": 220.0, "DD-PBE0": 240.0, "r²SCAN": 225.0, "PBEsol": 138.0}, {"member": "H_i, S = 1/2", "note": "a small coupling of Zr is rough; the PAW file's error in its metal's a is large; never the lowest charge", "HSE06": 208.0, "DD-PBE0": 228.0, "r²SCAN": 209.0, "PBEsol": 132.0}, {"member": "La_Zr, S = 1/2", "note": "a small coupling of Zr is rough; never the lowest charge", "HSE06": 11.4, "DD-PBE0": 11.2, "r²SCAN": 8.24, "PBEsol": 6.39}], "agreement": {"margin": 1.0, "all methods": {"on_each_member's_sign": {"agree": 4, "disagree": 0}, "on_each_pair's_order": {"agree": 5, "disagree": 0, "too_close_to_tell": 1}}, "DD-PBE0 against HSE06": {"on_each_member's_sign": {"agree": 4, "disagree": 0}, "on_each_pair's_order": {"agree": 6, "disagree": 0}, "mean_difference": 9.99, "mean_absolute_difference_as_percent_of_the_mean_size": 9.0, "mean_absolute_difference_in_changes_between_members_as_percent_of_their_mean_size": 9.7}, "r²SCAN against HSE06": {"on_each_member's_sign": {"agree": 4, "disagree": 0}, "on_each_pair's_order": {"agree": 5, "disagree": 0, "too_close_to_tell": 1}, "mean_difference": 0.385, "mean_absolute_difference_as_percent_of_the_mean_size": 2.3, "mean_absolute_difference_in_changes_between_members_as_percent_of_their_mean_size": 3.2}, "PBEsol against HSE06": {"on_each_member's_sign": {"agree": 4, "disagree": 0}, "on_each_pair's_order": {"agree": 5, "disagree": 0, "too_close_to_tell": 1}, "mean_difference": -41.6, "mean_absolute_difference_as_percent_of_the_mean_size": 37.1, "mean_absolute_difference_in_changes_between_members_as_percent_of_their_mean_size": 37.0}}}]}